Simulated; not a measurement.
{"property": "segregation of a dopant, solute or vacancy to a planar fault", "host": "Re", "host_structure": "hcp", "fault": "I2 stacking fault on (0 0 0 1)", "guest": "interstitial N", "series": ["Interstitials at the I2 stacking fault on (0 0 0 1) in hcp Re"], "definition": "A segregation energy is that of the cell with the guest at a site, less that with it at the reference, 13.4 Å from the fault's middle. A negative one means that the fault binds the guest.", "method": "r²SCAN, with plane waves and PAW, in a fixed periodic cell of 144 sites, in which the faults lie 27 Å apart and the guest 9.6 Å from its images. The learned potential PET-MAD, which knows no charge, relaxed 12 starts, in the empty spheres near the fault and far from it. r²SCAN relaxed every atom from 4 starts, among them the potential's lowest forms, keeping each start's symmetry. The plane waves faded out smoothly about a cutoff of 510 eV, with Gaussian smearing of 0.2 eV, and energies are taken to zero width. It was relaxed on 4×4×1 k-points, and its energy is on 7×7×2. The DFT code's search for lower electronic states ran on each final structure, on the coarser mesh, and included magnetic ones. PBEsol and RPBE repeated the main sites as single points on r²SCAN's structures, at 480 and 480 eV. The structures were scaled by 0.997 for PBEsol and 1.009 for RPBE, which brings the pure host to that functional's own volume. There is no spin–orbit coupling, and no vibration or temperature. Neighbours are listed out to 3.34 Å, or to 1.22 times the nearest one's distance if that is more.", "known_errors": "These segregation energies haven't been checked against measurements. Wider or longer cells, or denser k-meshes, moved the energies of ten substitutional solutes in nonmagnetic elemental metals by 0.005 eV (5%) on average, and at most by 0.02. Larger cells weren't tried in compounds. A search with three times the starts and no symmetry changed one of 13 cases drawn at random, none of them an interstitial, by over 0.01 eV. That was Ni in TiN, by 0.06, which can leave its site in several directions. A metal's expansion is an estimate, corrected by the finer mesh's stress and a guessed stiffness, and can differ by 0.05 Å from its relaxed structure's.", "segregation_energy_on_the_lowest_site_found_in_the_fault's_own_layers_eV": {"r2SCAN": -0.12, "PBEsol": -0.164, "RPBE": -0.13}, "agreement": "The methods agree on the sign. They span 0.044, or 32% of their mean size.", "sites": [{"height_ang": 0.0, "segregation_energy_eV": {"r2SCAN": -0.12, "PBEsol": -0.164, "RPBE": -0.13}, "r2SCAN": {"neighbours_ang": "6 Re at 2.063", "bader_charge_e": -1.47, "segregation_on_the_coarser_mesh_eV": -0.032}}, {"height_ang": -2.21, "segregation_energy_eV": {"r2SCAN": -0.089}, "r2SCAN": {"neighbours_ang": "3 Re at 2.028, 3 Re at 2.080", "bader_charge_e": -1.47, "segregation_on_the_coarser_mesh_eV": -0.016}}, {"height_ang": -4.46, "segregation_energy_eV": {"r2SCAN": 0.078}, "r2SCAN": {"neighbours_ang": "3 Re at 2.039, 3 Re at 2.047", "bader_charge_e": -1.46, "segregation_on_the_coarser_mesh_eV": 0.117}}, {"height_ang": -13.39, "role": "the reference", "stands_at_eV": 0.0, "r2SCAN": {"neighbours_ang": "6 Re at 2.042", "bader_charge_e": -1.47}}], "relaxation_volume_at_the_reference_from_the_cell's_pressure_r2SCAN_ang3": 6.0, "clean_fault_r2SCAN": {"energy_mJ_per_m2": 201, "expansion_along_the_normal_ang": 0.01, "volume_for_each_site_ang3": 14.71}, "perfect_crystal_r2SCAN": {"space_group": "P6_3/mmc (194)", "unstrained_cell_to_which_the_indices_refer": {"a_ang": 2.759, "b_ang": 2.759, "c_ang": 4.461, "alpha": 90.0, "beta": 90.0, "gamma": 120.0}, "bulk_modulus_at_fixed_shape_and_sites_GPa": 387}, "structures_r2SCAN": {"about": "The atoms are those nearest the guest, in Å from it, with z along the fault's normal.", "cell_ang": [[8.276, -4.778, 0.0], [0.0, 9.557, 0.0], [-1.379, -0.796, 26.776]], "at_a_height_of_0.0_ang": ["N 0.000 0.000 0.000", "Re 1.450 0.837 -1.206", "Re -1.450 -0.837 1.206", "Re -0.003 -1.676 -1.203", "Re 1.453 -0.835 1.203", "Re -1.453 0.835 -1.203", "Re 0.003 1.676 1.203", "Re 0.001 0.001 -3.406", "Re -0.001 -0.001 3.406", "Re 0.000 -3.227 1.134", "Re 2.795 -1.613 -1.134", "Re -2.795 1.613 1.134", "Re 0.000 3.227 -1.134", "Re 2.797 1.615 1.137", "Re -2.797 -1.615 -1.137", "Re 1.393 2.388 3.362", "Re 2.765 0.012 3.362", "Re -1.393 -2.388 -3.362", "Re 1.397 -2.387 -3.361", "Re 1.369 -2.404 3.361", "Re -2.765 -0.012 -3.362", "Re -1.369 2.404 -3.361", "Re -1.397 2.387 3.361", "Re 1.375 2.404 -3.363", "Re 2.770 -0.011 -3.363", "Re -1.375 -2.404 3.363", "Re -2.770 0.011 3.363", "Re 2.759 3.187 -1.114", "Re -4.139 -0.796 1.114", "Re 4.139 0.796 -1.114"], "at_the_reference": ["N 0.000 0.000 0.000", "Re -1.468 0.850 1.134", "Re -0.003 1.696 -1.134", "Re 0.003 -1.696 1.134", "Re 1.468 -0.850 -1.134", "Re -1.473 -0.851 -1.134", "Re 1.473 0.851 1.134", "Re -2.769 -1.599 1.130", "Re 2.769 1.599 -1.130", "Re 2.775 -1.599 1.131", "Re -0.002 -3.203 -1.131", "Re 0.002 3.203 1.131", "Re -2.775 1.599 -1.131", "Re -0.002 1.605 3.345", "Re 1.388 -0.804 3.345", "Re 0.002 -1.605 -3.345", "Re -1.388 0.804 -3.345", "Re -1.393 -0.804 3.346", "Re 1.393 0.804 -3.346", "Re 4.150 -0.804 -1.116", "Re -1.379 -3.996 1.116", "Re 1.379 3.996 -1.116", "Re -4.150 0.804 1.116", "Re -2.767 3.196 1.117", "Re -1.384 3.995 -1.117", "Re 1.384 -3.995 1.117", "Re 2.767 -3.196 -1.117", "Re 2.765 1.597 3.367", "Re -2.765 -1.597 -3.367", "Re -0.001 -3.198 3.368"]}, "run_times": ["r²SCAN relaxation of the perfect crystal, in the DFT code (2 atoms): 23 s on 8 vCPUs (AMD EPYC).", "r²SCAN relaxation of a fault, with single points of it and of the perfect crystal, in the DFT code (12 atoms): 305 s on 16 vCPUs (AMD EPYC).", "a search of a guest's sites and forms on the learned potential PET-MAD (144 atoms): 49 s on 16 vCPUs (AMD EPYC).", "r²SCAN runs of the wide cell without a guest, in the DFT code, 2 runs (144 atoms): 199 to 672 s each on 16 vCPUs (AMD EPYC, Intel Xeon 6975P-C).", "r²SCAN relaxation and single point of a guest at one site, in the DFT code, 4 runs (145 atoms): 2,598 to 6,125 s each on 16 vCPUs (AMD EPYC, Intel Xeon).", "PBEsol search for the perfect crystal's volume, in the DFT code (2 atoms): 11 s on 8 vCPUs (AMD EPYC).", "PBEsol single points on r²SCAN's structures, in the DFT code, 2 runs (145 atoms): 1,592 to 1,825 s each on 16 vCPUs (AMD EPYC 9755, Intel Xeon 6975P-C).", "RPBE search for the perfect crystal's volume, in the DFT code (2 atoms): 14 s on 8 vCPUs (AMD EPYC).", "RPBE single points on r²SCAN's structures, in the DFT code, 2 runs (145 atoms): 2,002 to 2,110 s each on 16 vCPUs (AMD EPYC 9755)."]}